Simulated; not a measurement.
{"formula": "Sr2GeSe2S2", "space_group": "P2_1/m", "property": "Bader charges", "method": {"name": "r²SCAN+rVV10, with Bader's analysis of the density", "program": "our DFT code", "known_error": "In our tests on over 100 crystals, our DFT code's and VASP's mean charges of an element differed by 0.01 e in the median, and by about 0.3 e at most, in perchlorates, where our DFT code's match a calculation with all the electrons."}, "notes": ["A Bader charge is not an oxidation state: in a salt it's usually smaller, and in an alloy it also counts how the atoms share the space.", "Our own script averages the atoms' charges, and gives any maximum of the density on a bond between two like atoms of a non-metal or metalloid to those atoms.", "The remaining notes are on the crystal's structure and ground state.", "The gap in r²SCAN+rVV10 is typically 20 to 30% too narrow, by our tests."], "structure": {"cell": {"a": 6.89, "b": 6.706, "c": 8.326, "beta": 107.73}, "sites": [["Sr", "2e", 0.2238, 0.25, 0.0563], ["Sr", "2e", 0.238, 0.25, 0.558], ["Ge", "2e", 0.7744, 0.25, 0.196], ["Se", "2e", 0.5908, 0.25, 0.3908], ["Se", "2e", 0.5983, 0.25, 0.9079], ["S", "4f", 0.0096, 0.0029, 0.7471]], "relaxed_in": "r²SCAN+rVV10", "starting_structure": "a guess, made by putting other elements into another crystal's structure, and relaxing or resizing it with learned potentials"}, "values": {"mean_charges_e": {"Sr": 1.56, "Ge": 1.21, "Se": -1.03, "S": -1.13}, "mean_basin_volumes_Å3": {"Sr": 19.2, "Ge": 13.3, "Se": 36.7, "S": 29.0}}, "ground_state": {"method": "r²SCAN+rVV10", "program": "our DFT code", "energy_above_hull_meV_per_atom": 0, "magnetic_order": "none"}, "run_times": {"this_property": ["Our DFT code, r²SCAN+rVV10 single point with Bader charges (14 atoms, 96 k-points): 14 s on 16 vCPUs (AMD EPYC)."]}}